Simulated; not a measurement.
{"title": "Ordered monolayers of R–SH (R = 1H,1H,2H,2H-perfluorohexyl) on bare Au(111)", "method": "Plane-wave PAW DFT in VASP 6.6.1, at 0 K with no vibrations. rev-vdW-DF2 relaxed the structures, and r²SCAN+rVV10, optB88-vdW and BEEF-vdW are single points on those. The three vdW-DFs use VASP's recommended PAW datasets at 500 eV, and r²SCAN+rVV10 harder ones at 600 eV. The single points have real-space projectors, a dipole correction and on a metal a finer mesh of k-points than the relaxations. Smearing is Gaussian, of 0.15 eV on a metal and otherwise 0.03, and energies are extrapolated to none. At each density, rigid molecules with extended chains were packed from random starts, the learned potential PET-MAD-S with D3 relaxed and varied the best of those, and DFT relaxed the lowest few. The free molecule is the lowest of up to four conformers, with its chain extended.", "known_errors": "This kind of calculation missed our marks against measured monolayers, each of which was compared at its measured density, or else at the one with the lowest energy per molecule. For 33 layers the change of work function was off by 0.5 to 0.6 eV (69 to 87%, by the functional), mostly too negative, which is about as poor as guessing one value. Only 8 of those were measured from a clean face, and there rev-vdW-DF2 was off by 0.4 eV (56%). The tilts of 22 were off by 23° (109%), mostly too large. The thicknesses of 13 were off by 18%, and the densities of 18 by 19%, both mostly too small. The energies are unchecked. A second, harder search of 55 random layers found a packing over 0.1 eV lower for 3 of them, by up to 0.3 eV (16%). It moved their changes of work function, which depend strongly on the packing, by about 0.14 eV (12%) on average, and by up to 1.6 eV. Finer k-points moved 16 layers' energies by at most 0.02 eV (0.3% on average). The layer is a perfect crystal with at most three molecules in its cell, on a flat face. So small a cell can space the heads unevenly, which overstates a layer's crowding. A real layer has disordered chains, domains and pinholes, and may rebuild the face, as thiolates do on Cu, Ag and Au by binding adatoms. The search started from the stated form of the head, with acidic protons free to move, so another form may be lower. No barrier to forming the layer, or to its falling apart, was calculated. The energies leave out the entropy that a gas loses on binding, and any solvent, so they don't by themselves say which density forms. ", "face": {"name": "bare Au(111)", "made": "The slab was cut from the bulk crystal, with 4 atomic layers. The lowest 2 are held at the bulk's places. It keeps the lattice constants of r²SCAN+rVV10, and was relaxed again in each layer's own cell.", "caveat": "The slab lacks the real face's herringbone reconstruction."}, "molecule": {"formula": "C₆H₅F₉S", "smiles": "SCCC(F)(F)C(F)(F)C(F)(F)C(F)(F)F", "R": "1H,1H,2H,2H-perfluorohexyl"}, "equation": "R–SH → RS* + ½ H₂", "notation": "* marks what is on the face, and a negative energy is downhill from the clean face and the gas. A tilt is from the face's normal, and the thickness runs from the clean face's highest atom to each molecule's highest, both other than H, and is averaged over the cell's molecules. The change of work function is that of the vacuum level over the face, against that under the slab.", "layers": [{"molecules_per_nm²": 3.43, "area_per_molecule_Å²": 29.1, "molecules_in_the_cell": 1, "k_points": "8×8", "energy_of_the_equation_per_molecule_eV": {"rev-vdW-DF2": -1.02, "r²SCAN+rVV10": -1.2, "optB88-vdW": -1.25, "BEEF-vdW": -0.62}, "energy_per_area_in_rev-vdW-DF2_eV_per_nm²": -3.5, "change_of_work_function_eV": {"rev-vdW-DF2": 0.2, "r²SCAN+rVV10": 0.3, "optB88-vdW": 0.25, "BEEF-vdW": 0.42}, "work_function_of_the_clean_slab_eV": {"rev-vdW-DF2": 5.47, "r²SCAN+rVV10": 5.28, "optB88-vdW": 5.49, "BEEF-vdW": 5.37}, "tilt_of_each_tail_degrees": [40], "thickness_Å": 9.1, "gauche_bonds_within_the_cell's_tails": 0, "each_molecule's_bonds_to_the_face_Å": ["S–Au 2.46, S–Au 2.47"], "packings_relaxed_with_the_potential": 59, "DFT's_other_packings_above_it_eV_per_molecule": [0.09, 0.18]}, {"molecules_per_nm²": 2.75, "area_per_molecule_Å²": 36.4, "molecules_in_the_cell": 1, "k_points": "6×9", "energy_of_the_equation_per_molecule_eV": {"rev-vdW-DF2": -1.01, "r²SCAN+rVV10": -1.22, "optB88-vdW": -1.22, "BEEF-vdW": -0.56}, "energy_per_area_in_rev-vdW-DF2_eV_per_nm²": -2.8, "change_of_work_function_eV": {"rev-vdW-DF2": -0.31, "r²SCAN+rVV10": -0.23, "optB88-vdW": -0.29, "BEEF-vdW": -0.13}, "work_function_of_the_clean_slab_eV": {"rev-vdW-DF2": 5.48, "r²SCAN+rVV10": 5.28, "optB88-vdW": 5.49, "BEEF-vdW": 5.37}, "tilt_of_each_tail_degrees": [55], "thickness_Å": 7.8, "gauche_bonds_within_the_cell's_tails": 0, "each_molecule's_bonds_to_the_face_Å": ["S–Au 2.46, S–Au 2.48"], "packings_relaxed_with_the_potential": 55, "DFT's_other_packings_above_it_eV_per_molecule": [0.01, 0.24]}, {"molecules_per_nm²": 2.29, "area_per_molecule_Å²": 43.7, "molecules_in_the_cell": 1, "k_points": "5×8", "energy_of_the_equation_per_molecule_eV": {"rev-vdW-DF2": -1.07, "r²SCAN+rVV10": -1.29, "optB88-vdW": -1.28, "BEEF-vdW": -0.58}, "energy_per_area_in_rev-vdW-DF2_eV_per_nm²": -2.4, "change_of_work_function_eV": {"rev-vdW-DF2": -0.25, "r²SCAN+rVV10": -0.19, "optB88-vdW": -0.23, "BEEF-vdW": -0.1}, "work_function_of_the_clean_slab_eV": {"rev-vdW-DF2": 5.48, "r²SCAN+rVV10": 5.29, "optB88-vdW": 5.5, "BEEF-vdW": 5.38}, "tilt_of_each_tail_degrees": [64], "thickness_Å": 7.0, "gauche_bonds_within_the_cell's_tails": 0, "each_molecule's_bonds_to_the_face_Å": ["S–Au 2.46, S–Au 2.48"], "packings_relaxed_with_the_potential": 66, "DFT's_other_packings_above_it_eV_per_molecule": [0.08, 0.09]}], "between_the_densities": {"molecules_per_nm²_with_the_lowest_energy_per_molecule": {"rev-vdW-DF2": 2.29, "r²SCAN+rVV10": 2.29, "optB88-vdW": 2.29, "BEEF-vdW": 3.43}, "one_density_is_within_0.05_eV_of_the_lowest_in_every_method": true, "energy_of_each_added_molecule_eV": {"from 2.29 to 2.75 per nm²": {"rev-vdW-DF2": -0.7, "r²SCAN+rVV10": -0.8, "optB88-vdW": -1.0, "BEEF-vdW": -0.4}, "from 2.75 to 3.43 per nm²": {"rev-vdW-DF2": -1.1, "r²SCAN+rVV10": -1.1, "optB88-vdW": -1.3, "BEEF-vdW": -0.9}}, "note": "An added molecule's energy is a small difference between two layers, which magnifies their errors several times."}, "structure_of_one_layer": {"molecules_per_nm²": 3.43, "cell_Å": [[5.799, 0.0, 0.0], [2.899, 5.022, 0.0], [0.0, 0.0, 36.0]], "atoms_Å": ["Au 4.35 4.18 1.00 held", "Au 5.80 3.35 3.37 held", "Au 7.26 2.55 5.70", "Au 2.90 1.83 8.07", "Au 2.90 1.67 1.00 held", "Au 4.35 0.84 3.37 held", "Au 5.80 0.03 5.75", "Au 4.40 4.34 8.29", "Au 7.25 4.18 1.00 held", "Au 2.90 3.35 3.37 held", "Au 4.34 2.55 5.70", "Au 5.81 1.87 8.04", "Au 5.80 1.67 1.00 held", "Au 1.45 0.84 3.37 held", "Au 2.90 -0.01 5.84", "Au 7.21 4.35 8.29", "S 2.91 4.63 10.23", "C 2.89 3.12 11.27", "C 4.25 2.93 11.95", "C 4.13 1.99 13.14", "F 3.69 0.74 12.73", "F 3.18 2.48 14.02", "C 5.46 1.80 13.93", "F 6.31 1.05 13.15", "F 6.04 3.03 14.10", "C 5.34 1.13 15.33", "F 4.71 -0.07 15.19", "F 4.59 1.93 16.15", "C 6.68 0.86 16.09", "F 6.40 0.25 17.26", "F 7.50 0.06 15.37", "F 7.33 2.02 16.35", "H 2.10 3.31 12.02", "H 2.61 2.24 10.67", "H 4.63 3.89 12.33", "H 4.99 2.52 11.24"]}, "run_times": ["rev-vdW-DF2 relaxation of a molecule in VASP, with the learned potential PET-MAD-S choosing the steps (21 atoms): 427 s on 32 vCPUs (AMD EPYC).", "single points of a molecule in VASP, in rev-vdW-DF2, optB88-vdW, BEEF-vdW (21 atoms): 1,040 s on 32 vCPUs (AMD EPYC).", "single points of a molecule in VASP, in r²SCAN+rVV10 (21 atoms): 209 s on 32 vCPUs (AMD EPYC).", "rev-vdW-DF2 relaxation of a molecule in VASP, with the learned potential PET-MAD-S choosing the steps (2 atoms): 160 s on 8 vCPUs (AMD EPYC).", "single points of a molecule in VASP, in rev-vdW-DF2, optB88-vdW, BEEF-vdW (2 atoms): 206 s on 8 vCPUs (AMD EPYC).", "single points of a molecule in VASP, in r²SCAN+rVV10 (2 atoms): 183 s on 8 vCPUs (AMD EPYC).", "search over packings with the learned potential PET-MAD-S and D3, 3 runs (36 to 44 atoms): 129 to 232 s each on 16 vCPUs (Intel Xeon).", "rev-vdW-DF2 relaxation in VASP, with the learned potential PET-MAD-S choosing the steps, 17 runs (16 to 44 atoms): 601 to 2,157 s each on 16 vCPUs (AMD EPYC, Intel Xeon).", "single points in VASP, in rev-vdW-DF2, optB88-vdW, BEEF-vdW, 10 runs (16 to 44 atoms): 1,142 to 2,564 s each on 16 vCPUs (AMD EPYC, Intel Xeon).", "single points in VASP, in r²SCAN+rVV10, 6 runs (16 to 44 atoms): 1,867 to 4,592 s each on 32 vCPUs (AMD EPYC, Intel Xeon).", "single points in VASP, in rev-vdW-DF2, with spin, 3 runs (36 to 44 atoms): 626 to 777 s each on 16 vCPUs (AMD EPYC, Intel Xeon)."]}